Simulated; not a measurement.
{"formula": "Nb3Mn8In", "space_group": "Cm", "property": "magnetic ground state among collinear orders", "method": {"name": "r²SCAN", "program": "dft", "known_error": "On metals of V to Ni other than oxides and halides in our tests, it told rightly whether a magnet has a net moment or is an antiferromagnet in 82 of 96, made strong magnets' net moments 14% too large on average, and gave moments to 13 of 22 that have no magnetic order. Its competing phases and elements may have used any of our builds. Put on one zero, their energies agreed within 0.13 meV per atom in nine of ten, but about one magnetic run in fifty ended in another state."}, "notes": ["The moments are spins alone, and a site's is that within a sphere whose radius is about 0.4 of its atom's shortest bond.", "A label such as Nb2 counts that element's sites, in the structure's order.", "Plain r²SCAN's moments in the antiferromagnetic metals that we tested were about right where the measured ones are large, but 1 to 2 μB too high where those are about 2 μB or less. Plain r²SCAN also gives moments, small or large, to many metals that have no magnetic order.", "r²SCAN's large moments on Mn made several metals' volumes over 5% too large in our tests."], "caution": "Some of these results are doubtful; see the notes after them.", "structure": {"cell": {"a": 8.684, "b": 5.135, "c": 8.075, "beta": 90.47}, "sites": [["Nb", "2a", 0, 0, 0], ["Nb", "2a", 0.0036, 0, 0.6548], ["Nb", "2a", 0.3158, 0, 0.1417], ["Mn", "2a", 0.4902, 0, 0.8276], ["Mn", "2a", 0.6587, 0, 0.073], ["Mn", "2a", 0.6679, 0, 0.576], ["Mn", "2a", 0.8394, 0, 0.3153], ["Mn", "4b", 0.0768, 0.247, 0.3229], ["Mn", "4b", 0.2499, 0.2477, 0.8303], ["In", "2a", 0.3287, 0, 0.513]], "relaxed_in": "r²SCAN", "starting_structure": "a guess, made by putting other elements into another crystal's structure, and relaxing or resizing it with learned potentials"}, "values": {"magnetic_order": "antiferromagnetic", "kind_of_order_is_decided_in_this_method": true, "net_moment_μB_per_formula_unit": 0.0, "site_moments_μB": {"Nb2": [0.17, -0.17], "Nb1": [0.1, -0.1], "Nb3": [0.36, -0.36], "Mn2": [2.87, -2.87], "Mn3": [3.18, -3.18], "Mn6": [2.98, -2.98], "Mn1": [3.05, -3.05], "Mn5": [3.16, -3.16], "Mn4": [3.14, -3.14]}, "list_of_orders": [{"order": "the ground state's order (spins opposed in 7/9 of the Mn–Mn pairs at 2.47 Å, all at 2.50 Å, all at 2.54 Å and 2/3 of the Mn–Nb pairs at 2.90 Å)", "energy_meV_per_magnetic_atom": -266}, {"order": "spins opposed in 7/9 of the Mn–Mn pairs at 2.47 Å, none at 2.50 Å and all at 2.54 Å (0.1 μB on Nb)", "energy_meV_per_magnetic_atom": -251}, {"order": "spins opposed in 7/9 of the Mn–Mn pairs at 2.47 Å, all at 2.50 Å, none at 2.54 Å and 2/3 of the Mn–Nb pairs at 2.90 Å", "energy_meV_per_magnetic_atom": -240}, {"order": "spins opposed in none of the Mn–Mn pairs at 2.47 Å, none at 2.50 Å, none at 2.54 Å and all of the Mn–Nb pairs at 2.90 Å (1.2 μB on Nb)", "energy_meV_per_magnetic_atom": 0}]}, "ground_state": {"method": "r²SCAN", "program": "dft", "energy_above_hull_meV_per_atom": 14}, "notes_on_the_results": {"notes": ["By their coarse meshes of k-points, the list's energies can be several meV off.", "The crystal's relaxation began in space group P3m1 with 12 atoms in the primitive cell, and didn't keep that symmetry.", "Spins are opposed in all of the Mn4–Mn5 pairs at 2.42 Å and in all of the Mn1–Mn6 pairs at 2.44 Å.", "This is the lowest state found from 73 collinear starts. The list's distances and energies, per Mn, are from rougher runs with fewer k-points, on one structure from earlier in the search, far from the final one. With the two compared states relaxed and with the full k-points, this state lies 91 meV per Mn below the state that parallel spins led to. Some spins of a parallel start turned over by themselves, so there is no relaxed parallel state to compare with. The list leaves out further states, from −198 up.", "By our own fit to the orders' energies, the couplings compete. So a non-collinear order, which this search leaves out, may be lower."]}}